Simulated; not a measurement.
{"series": "Thermal ALD from Co(Me-amd)2 and Al(CH3)3", "what_changes": "the film or its face", "about": "These values are gathered from the members' own records, and the series may have further members that aren't given here. A pair of members is compared in the methods that have both. The methods disagree on it if two put it in opposite orders, each by more than any stated margin, and it's otherwise too close to tell if one is within that margin. Signs are counted likewise. A percentage is null where the mean size is within the margin. Agreement between methods doesn't show that they're right.", "quantities": [{"quantity": "the lowest temperature at which one dose of the precursor by itself leaves a C atom a nm² in broken ligands, in K", "methods_and_checks": ["Our own mean-field simulations of thermal ALD on one face of the film, every 25 °C from 50 to 650 °C, with rate constants from plane-wave DFT: rev-vdW-DF2's structures and vibrations, and each functional's single points. Doses are 10 Pa of the precursor for 2 s and 100 Pa of each co-reactant for 10 s. optB88-vdW is close kin to rev-vdW-DF2, and RPBE has no dispersion, which can give a molecule a false barrier to landing. The model has only the film's own surface and buries free carbon only where a quantity says so, so it can miss the decomposition that ends a real window. It assumes that by-products never return, so that an uphill cycle can run, that a dose of Si or B limits itself, and that just one layer of a compound film can react in a cycle, and mixes freely. It also assumes that H and a co-reactant's own species don't crowd the precursor's, though in DFT's layers they do. Many windows rest on that, so a note gives rev-vdW-DF2's value with shared crowding where it differs. Each cycle has its own list of steps, whose choice can change a carbon-bearing precursor's growth hundreds of times, and decide whether there is any. A full layer can jam, since a step's products need their whole size in it, which can give a false lack of growth. Growth can be very sensitive to those sizes: making one residue 7% smaller cut one cycle's a hundredfold, and giving fragments that differ only in H their own sizes, in place of one, moved some onsets by over 200 K, in several functionals alike. Growth counts as the film's where it's near its composition, the precursor doesn't go on depositing with its residues, and no one foreign solid stays favoured, with over one atom a nm² of its foreign elements on the face, through all the doses (in unlimited growth, the precursor's) of the last cycle, or of most of the last ones where they swing. One usually is after some dose, so a real film may be impure. Growth doesn't count as self-limited where a longer dose of the precursor, or of a co-reactant with Al or Zn, was found to raise the deposit steeply, to several layers. All four functionals put every checked deposition from a halide, a carbonyl or RuO4 too far uphill, by about half of its enthalpy's mean size, so a lack of growth, or etching, may be false even where they agree. This model missed our pass mark against published processes (70% of each outcome right, and temperatures within 50 K, better than guessing their median and 75% in order). So did an earlier version, whose cases guided its changes. It ran at its own doses, on flat faces, and is fitted to no case, but wasn't built blind to any. Growth counted, self-limited or not, at any temperature that the paper tried, unless one foreign solid stayed favoured. The figures are rev-vdW-DF2's. Its new cases are too few for a pass. Of 6 processes that grew the metal, it grew it in 3, but all of those are just old cases with one more dose. In 6 that grew an oxide or a nitride, it grew no metal, but nothing else either. For 7 precursors, its temperatures of decomposition were a mean 219 K from the published ones (42% of the absolute temperature; +162 K with its sign), or 120 K (23%; +40 K) if their carbon can become graphite, against 85 K for guessing their median. Many of the published ones are only upper bounds, and one is disputed. On the old cases, which are no test of the changes, it grew the metal in 19 of the 24 that did (RPBE in 4, and rev-vdW-DF2 in 2 if every adsorbate crowds every other), and wrongly in 3 of the 11 that didn't. It was off by 78 K (16%; +58 K) in 18 lowest reported temperatures of growth, against 47 K for guessing, and by 267 K (50%; +255 K) in 8 of decomposition, or 126 K (24%; +37 K) with graphite, against 86 K. Temperatures outside 50 to 650 °C count as those ends, and without graphite 9 of the 15 precursors didn't decompose below 650 °C. Most of the processes that grew the metal burn the ligands of Ru, Rh or Ir, and none confirms the model's growth from a chloride, or of a silicide or an aluminide. The model also missed our pass mark on published processes for Co, Cu, Ni, Pt, W and four nitrides, with no silicide or aluminide among them. They were listed beforehand, but the model was then changed after runs on closely related cycles, and a few weren't calculated. In rev-vdW-DF2 it grew the metal in 13 of 15 that did (7 if every adsorbate crowds every other, and 4 in RPBE), though two of those were only a Cu precursor's own decomposition. The count stayed at 13 until more of nitrogen's steps were added, which made it 14, but that came after these results had been seen, so the gain is no test. It grew the metal in just 2 of 12 more that had been set aside as poorer tests. It grew a conducting nitride in 2 of 10 that did, and only from 450 °C. Of 28 that gave an oxide, another nitride or nothing, it wrongly grew the conductor in 11 (4 with that crowding), and nothing in 14. With O₂ or O₃ as the only co-reactant, all 12 processes of Co, Cu, Ni and W really gave oxides, but it gave the metal in 7. It was off by a mean 122 K (23% of the absolute temperature; +89 K with its sign) in 11 lowest reported temperatures of growth, most of all on the nitrides, against 79 K for guessing their median. In 11 temperatures of decomposition, many only bounds and none on Cu or Ni, it was off by 264 K (51%; +264 K), or 135 K (26%; +84 K) with graphite, against 66 K. Those figures count as 650 °C the 2 that didn't grow below that, and the 7 that didn't decompose (1 with graphite)."], "members": [{"member": "Co(0001)", "note": "None up to 923 K in RPBE. Perhaps lower in rev-vdW-DF2, r²SCAN+rVV10 and optB88-vdW. The precursor's carbon has no sink in the model's main runs, so any that stays shuts the face, and limits the growth by assumption. A lack of deposition by the precursor alone, or a window's upper end, is therefore no sign that it's stable. In the other limit, if its carbon can also become graphite with no barrier, which may be too easy, the precursor alone first goes on depositing at 250 °C in rev-vdW-DF2. Only bare C atoms and chains become graphite, so any other fragments can jam the face, and delay that by over 100 K. Each functional takes free Co(Me-amd)2 at its own lowest spin, with 1 unpaired electron in rev-vdW-DF2, but 3 in r²SCAN+rVV10. On the face they all began from rev-vdW-DF2's spin, so one that favours another may bind it too weakly, by up to several tenths of an eV. Near or below the simulated amounts of C*, DFT's layers rebuild the face or react, so their saturation is unsure, and a real face may go on reacting.", "rev-vdW-DF2": 323.0, "r²SCAN+rVV10": 323.0, "optB88-vdW": 323.0}, {"member": "CoAl(110)", "note": "Perhaps lower in rev-vdW-DF2, r²SCAN+rVV10, optB88-vdW and RPBE. The precursor's carbon has no sink in the model's main runs, so any that stays shuts the face, and limits the growth by assumption. A lack of deposition by the precursor alone, or a window's upper end, is therefore no sign that it's stable. In the other limit, if its carbon can also become graphite with no barrier, which may be too easy, the precursor alone first goes on depositing at 150 °C in rev-vdW-DF2. Only bare C atoms and chains become graphite, so any other fragments can jam the face, and delay that by over 100 K. Each functional takes free Co(Me-amd)2 at its own lowest spin, with 1 unpaired electron in rev-vdW-DF2, but 3 in r²SCAN+rVV10. On the face they all began from rev-vdW-DF2's spin, so one that favours another may bind it too weakly, by up to several tenths of an eV.", "rev-vdW-DF2": 323.0, "r²SCAN+rVV10": 323.0, "optB88-vdW": 323.0, "RPBE": 323.0}], "agreement": {"margin": 25.0, "all methods but RPBE": {"on_each_member's_sign": {"agree": 2, "disagree": 0}, "on_each_pair's_order": {"agree": 0, "disagree": 0, "too_close_to_tell": 1}}, "all methods": {"on_each_member's_sign": {"agree": 2, "disagree": 0}, "on_each_pair's_order": {"agree": 0, "disagree": 0, "too_close_to_tell": 1}}, "r²SCAN+rVV10 against rev-vdW-DF2": {"on_each_member's_sign": {"agree": 2, "disagree": 0}, "on_each_pair's_order": {"agree": 0, "disagree": 0, "too_close_to_tell": 1}, "mean_difference": 0.0, "mean_absolute_difference_as_percent_of_the_mean_size": 0.0, "mean_absolute_difference_in_changes_between_members_as_percent_of_their_mean_size": null}, "optB88-vdW against rev-vdW-DF2": {"on_each_member's_sign": {"agree": 2, "disagree": 0}, "on_each_pair's_order": {"agree": 0, "disagree": 0, "too_close_to_tell": 1}, "mean_difference": 0.0, "mean_absolute_difference_as_percent_of_the_mean_size": 0.0, "mean_absolute_difference_in_changes_between_members_as_percent_of_their_mean_size": null}}}, {"quantity": "the lowest temperature at which the precursor by itself goes on depositing if its carbon can also become graphite with no barrier, in K", "methods_and_checks": ["Our own mean-field simulations of thermal ALD on one face of the film, every 25 °C from 50 to 650 °C, with rate constants from plane-wave DFT: rev-vdW-DF2's structures and vibrations, and each functional's single points. Doses are 10 Pa of the precursor for 2 s and 100 Pa of each co-reactant for 10 s. optB88-vdW is close kin to rev-vdW-DF2, and RPBE has no dispersion, which can give a molecule a false barrier to landing. The model has only the film's own surface and buries free carbon only where a quantity says so, so it can miss the decomposition that ends a real window. It assumes that by-products never return, so that an uphill cycle can run, that a dose of Si or B limits itself, and that just one layer of a compound film can react in a cycle, and mixes freely. It also assumes that H and a co-reactant's own species don't crowd the precursor's, though in DFT's layers they do. Many windows rest on that, so a note gives rev-vdW-DF2's value with shared crowding where it differs. Each cycle has its own list of steps, whose choice can change a carbon-bearing precursor's growth hundreds of times, and decide whether there is any. A full layer can jam, since a step's products need their whole size in it, which can give a false lack of growth. Growth can be very sensitive to those sizes: making one residue 7% smaller cut one cycle's a hundredfold, and giving fragments that differ only in H their own sizes, in place of one, moved some onsets by over 200 K, in several functionals alike. Growth counts as the film's where it's near its composition, the precursor doesn't go on depositing with its residues, and no one foreign solid stays favoured, with over one atom a nm² of its foreign elements on the face, through all the doses (in unlimited growth, the precursor's) of the last cycle, or of most of the last ones where they swing. One usually is after some dose, so a real film may be impure. Growth doesn't count as self-limited where a longer dose of the precursor, or of a co-reactant with Al or Zn, was found to raise the deposit steeply, to several layers. All four functionals put every checked deposition from a halide, a carbonyl or RuO4 too far uphill, by about half of its enthalpy's mean size, so a lack of growth, or etching, may be false even where they agree. This model missed our pass mark against published processes (70% of each outcome right, and temperatures within 50 K, better than guessing their median and 75% in order). So did an earlier version, whose cases guided its changes. It ran at its own doses, on flat faces, and is fitted to no case, but wasn't built blind to any. Growth counted, self-limited or not, at any temperature that the paper tried, unless one foreign solid stayed favoured. The figures are rev-vdW-DF2's. Its new cases are too few for a pass. Of 6 processes that grew the metal, it grew it in 3, but all of those are just old cases with one more dose. In 6 that grew an oxide or a nitride, it grew no metal, but nothing else either. For 7 precursors, its temperatures of decomposition were a mean 219 K from the published ones (42% of the absolute temperature; +162 K with its sign), or 120 K (23%; +40 K) if their carbon can become graphite, against 85 K for guessing their median. Many of the published ones are only upper bounds, and one is disputed. On the old cases, which are no test of the changes, it grew the metal in 19 of the 24 that did (RPBE in 4, and rev-vdW-DF2 in 2 if every adsorbate crowds every other), and wrongly in 3 of the 11 that didn't. It was off by 78 K (16%; +58 K) in 18 lowest reported temperatures of growth, against 47 K for guessing, and by 267 K (50%; +255 K) in 8 of decomposition, or 126 K (24%; +37 K) with graphite, against 86 K. Temperatures outside 50 to 650 °C count as those ends, and without graphite 9 of the 15 precursors didn't decompose below 650 °C. Most of the processes that grew the metal burn the ligands of Ru, Rh or Ir, and none confirms the model's growth from a chloride, or of a silicide or an aluminide. The model also missed our pass mark on published processes for Co, Cu, Ni, Pt, W and four nitrides, with no silicide or aluminide among them. They were listed beforehand, but the model was then changed after runs on closely related cycles, and a few weren't calculated. In rev-vdW-DF2 it grew the metal in 13 of 15 that did (7 if every adsorbate crowds every other, and 4 in RPBE), though two of those were only a Cu precursor's own decomposition. The count stayed at 13 until more of nitrogen's steps were added, which made it 14, but that came after these results had been seen, so the gain is no test. It grew the metal in just 2 of 12 more that had been set aside as poorer tests. It grew a conducting nitride in 2 of 10 that did, and only from 450 °C. Of 28 that gave an oxide, another nitride or nothing, it wrongly grew the conductor in 11 (4 with that crowding), and nothing in 14. With O₂ or O₃ as the only co-reactant, all 12 processes of Co, Cu, Ni and W really gave oxides, but it gave the metal in 7. It was off by a mean 122 K (23% of the absolute temperature; +89 K with its sign) in 11 lowest reported temperatures of growth, most of all on the nitrides, against 79 K for guessing their median. In 11 temperatures of decomposition, many only bounds and none on Cu or Ni, it was off by 264 K (51%; +264 K), or 135 K (26%; +84 K) with graphite, against 66 K. Those figures count as 650 °C the 2 that didn't grow below that, and the 7 that didn't decompose (1 with graphite)."], "members": [{"member": "Co(0001)", "note": "No temperature can be given in RPBE. The precursor's carbon has no sink in the model's main runs, so any that stays shuts the face, and limits the growth by assumption. A lack of deposition by the precursor alone, or a window's upper end, is therefore no sign that it's stable. In the other limit, if its carbon can also become graphite with no barrier, which may be too easy, the precursor alone first goes on depositing at 250 °C in rev-vdW-DF2. Only bare C atoms and chains become graphite, so any other fragments can jam the face, and delay that by over 100 K. Each functional takes free Co(Me-amd)2 at its own lowest spin, with 1 unpaired electron in rev-vdW-DF2, but 3 in r²SCAN+rVV10. On the face they all began from rev-vdW-DF2's spin, so one that favours another may bind it too weakly, by up to several tenths of an eV. Near or below the simulated amounts of C*, DFT's layers rebuild the face or react, so their saturation is unsure, and a real face may go on reacting.", "rev-vdW-DF2": 523.0, "r²SCAN+rVV10": 573.0, "optB88-vdW": 548.0}, {"member": "CoAl(110)", "note": "No temperature can be given in RPBE. With shared crowding, 473 K. The precursor's carbon has no sink in the model's main runs, so any that stays shuts the face, and limits the growth by assumption. A lack of deposition by the precursor alone, or a window's upper end, is therefore no sign that it's stable. In the other limit, if its carbon can also become graphite with no barrier, which may be too easy, the precursor alone first goes on depositing at 150 °C in rev-vdW-DF2. Only bare C atoms and chains become graphite, so any other fragments can jam the face, and delay that by over 100 K. Each functional takes free Co(Me-amd)2 at its own lowest spin, with 1 unpaired electron in rev-vdW-DF2, but 3 in r²SCAN+rVV10. On the face they all began from rev-vdW-DF2's spin, so one that favours another may bind it too weakly, by up to several tenths of an eV.", "rev-vdW-DF2": 423.0, "r²SCAN+rVV10": 498.0, "optB88-vdW": 423.0}], "agreement": {"margin": 25.0, "all methods": {"on_each_member's_sign": {"agree": 2, "disagree": 0}, "on_each_pair's_order": {"agree": 1, "disagree": 0}}, "r²SCAN+rVV10 against rev-vdW-DF2": {"on_each_member's_sign": {"agree": 2, "disagree": 0}, "on_each_pair's_order": {"agree": 1, "disagree": 0}, "mean_difference": 62.5, "mean_absolute_difference_as_percent_of_the_mean_size": 13.2, "mean_absolute_difference_in_changes_between_members_as_percent_of_their_mean_size": 25.0}, "optB88-vdW against rev-vdW-DF2": {"on_each_member's_sign": {"agree": 2, "disagree": 0}, "on_each_pair's_order": {"agree": 1, "disagree": 0}, "mean_difference": 12.5, "mean_absolute_difference_as_percent_of_the_mean_size": 2.6, "mean_absolute_difference_in_changes_between_members_as_percent_of_their_mean_size": 25.0}}}, {"quantity": "the width of the film's window of self-limited growth up to 400 °C, in K (25 for each temperature in it)", "methods_and_checks": ["Our own mean-field simulations of thermal ALD on one face of the film, every 25 °C from 50 to 650 °C, with rate constants from plane-wave DFT: rev-vdW-DF2's structures and vibrations, and each functional's single points. Doses are 10 Pa of the precursor for 2 s and 100 Pa of each co-reactant for 10 s. optB88-vdW is close kin to rev-vdW-DF2, and RPBE has no dispersion, which can give a molecule a false barrier to landing. The model has only the film's own surface and buries free carbon only where a quantity says so, so it can miss the decomposition that ends a real window. It assumes that by-products never return, so that an uphill cycle can run, that a dose of Si or B limits itself, and that just one layer of a compound film can react in a cycle, and mixes freely. It also assumes that H and a co-reactant's own species don't crowd the precursor's, though in DFT's layers they do. Many windows rest on that, so a note gives rev-vdW-DF2's value with shared crowding where it differs. Each cycle has its own list of steps, whose choice can change a carbon-bearing precursor's growth hundreds of times, and decide whether there is any. A full layer can jam, since a step's products need their whole size in it, which can give a false lack of growth. Growth can be very sensitive to those sizes: making one residue 7% smaller cut one cycle's a hundredfold, and giving fragments that differ only in H their own sizes, in place of one, moved some onsets by over 200 K, in several functionals alike. Growth counts as the film's where it's near its composition, the precursor doesn't go on depositing with its residues, and no one foreign solid stays favoured, with over one atom a nm² of its foreign elements on the face, through all the doses (in unlimited growth, the precursor's) of the last cycle, or of most of the last ones where they swing. One usually is after some dose, so a real film may be impure. Growth doesn't count as self-limited where a longer dose of the precursor, or of a co-reactant with Al or Zn, was found to raise the deposit steeply, to several layers. All four functionals put every checked deposition from a halide, a carbonyl or RuO4 too far uphill, by about half of its enthalpy's mean size, so a lack of growth, or etching, may be false even where they agree. This model missed our pass mark against published processes (70% of each outcome right, and temperatures within 50 K, better than guessing their median and 75% in order). So did an earlier version, whose cases guided its changes. It ran at its own doses, on flat faces, and is fitted to no case, but wasn't built blind to any. Growth counted, self-limited or not, at any temperature that the paper tried, unless one foreign solid stayed favoured. The figures are rev-vdW-DF2's. Its new cases are too few for a pass. Of 6 processes that grew the metal, it grew it in 3, but all of those are just old cases with one more dose. In 6 that grew an oxide or a nitride, it grew no metal, but nothing else either. For 7 precursors, its temperatures of decomposition were a mean 219 K from the published ones (42% of the absolute temperature; +162 K with its sign), or 120 K (23%; +40 K) if their carbon can become graphite, against 85 K for guessing their median. Many of the published ones are only upper bounds, and one is disputed. On the old cases, which are no test of the changes, it grew the metal in 19 of the 24 that did (RPBE in 4, and rev-vdW-DF2 in 2 if every adsorbate crowds every other), and wrongly in 3 of the 11 that didn't. It was off by 78 K (16%; +58 K) in 18 lowest reported temperatures of growth, against 47 K for guessing, and by 267 K (50%; +255 K) in 8 of decomposition, or 126 K (24%; +37 K) with graphite, against 86 K. Temperatures outside 50 to 650 °C count as those ends, and without graphite 9 of the 15 precursors didn't decompose below 650 °C. Most of the processes that grew the metal burn the ligands of Ru, Rh or Ir, and none confirms the model's growth from a chloride, or of a silicide or an aluminide. The model also missed our pass mark on published processes for Co, Cu, Ni, Pt, W and four nitrides, with no silicide or aluminide among them. They were listed beforehand, but the model was then changed after runs on closely related cycles, and a few weren't calculated. In rev-vdW-DF2 it grew the metal in 13 of 15 that did (7 if every adsorbate crowds every other, and 4 in RPBE), though two of those were only a Cu precursor's own decomposition. The count stayed at 13 until more of nitrogen's steps were added, which made it 14, but that came after these results had been seen, so the gain is no test. It grew the metal in just 2 of 12 more that had been set aside as poorer tests. It grew a conducting nitride in 2 of 10 that did, and only from 450 °C. Of 28 that gave an oxide, another nitride or nothing, it wrongly grew the conductor in 11 (4 with that crowding), and nothing in 14. With O₂ or O₃ as the only co-reactant, all 12 processes of Co, Cu, Ni and W really gave oxides, but it gave the metal in 7. It was off by a mean 122 K (23% of the absolute temperature; +89 K with its sign) in 11 lowest reported temperatures of growth, most of all on the nitrides, against 79 K for guessing their median. In 11 temperatures of decomposition, many only bounds and none on Cu or Ni, it was off by 264 K (51%; +264 K), or 135 K (26%; +84 K) with graphite, against 66 K. Those figures count as 650 °C the 2 that didn't grow below that, and the 7 that didn't decompose (1 with graphite)."], "members": [{"member": "Co(0001)", "note": "The precursor's carbon has no sink in the model's main runs, so any that stays shuts the face, and limits the growth by assumption. A lack of deposition by the precursor alone, or a window's upper end, is therefore no sign that it's stable. In the other limit, if its carbon can also become graphite with no barrier, which may be too easy, the precursor alone first goes on depositing at 250 °C in rev-vdW-DF2. Only bare C atoms and chains become graphite, so any other fragments can jam the face, and delay that by over 100 K. Each functional takes free Co(Me-amd)2 at its own lowest spin, with 1 unpaired electron in rev-vdW-DF2, but 3 in r²SCAN+rVV10. On the face they all began from rev-vdW-DF2's spin, so one that favours another may bind it too weakly, by up to several tenths of an eV. Near or below the simulated amounts of C*, DFT's layers rebuild the face or react, so their saturation is unsure, and a real face may go on reacting.", "rev-vdW-DF2": 0.0, "r²SCAN+rVV10": 0.0, "optB88-vdW": 0.0, "RPBE": 0.0}, {"member": "CoAl(110)", "note": "The precursor's carbon has no sink in the model's main runs, so any that stays shuts the face, and limits the growth by assumption. A lack of deposition by the precursor alone, or a window's upper end, is therefore no sign that it's stable. In the other limit, if its carbon can also become graphite with no barrier, which may be too easy, the precursor alone first goes on depositing at 150 °C in rev-vdW-DF2. Only bare C atoms and chains become graphite, so any other fragments can jam the face, and delay that by over 100 K. Each functional takes free Co(Me-amd)2 at its own lowest spin, with 1 unpaired electron in rev-vdW-DF2, but 3 in r²SCAN+rVV10. On the face they all began from rev-vdW-DF2's spin, so one that favours another may bind it too weakly, by up to several tenths of an eV.", "rev-vdW-DF2": 0.0, "r²SCAN+rVV10": 0.0, "optB88-vdW": 0.0, "RPBE": 0.0}], "agreement": {"margin": 25.0, "all methods but RPBE": {"on_each_member's_sign": {"agree": 0, "disagree": 0, "too_close_to_tell": 2}, "on_each_pair's_order": {"agree": 0, "disagree": 0, "too_close_to_tell": 1}}, "all methods": {"on_each_member's_sign": {"agree": 0, "disagree": 0, "too_close_to_tell": 2}, "on_each_pair's_order": {"agree": 0, "disagree": 0, "too_close_to_tell": 1}}, "r²SCAN+rVV10 against rev-vdW-DF2": {"on_each_member's_sign": {"agree": 0, "disagree": 0, "too_close_to_tell": 2}, "on_each_pair's_order": {"agree": 0, "disagree": 0, "too_close_to_tell": 1}, "mean_difference": 0.0, "mean_absolute_difference_as_percent_of_the_mean_size": null, "mean_absolute_difference_in_changes_between_members_as_percent_of_their_mean_size": null}, "optB88-vdW against rev-vdW-DF2": {"on_each_member's_sign": {"agree": 0, "disagree": 0, "too_close_to_tell": 2}, "on_each_pair's_order": {"agree": 0, "disagree": 0, "too_close_to_tell": 1}, "mean_difference": 0.0, "mean_absolute_difference_as_percent_of_the_mean_size": null, "mean_absolute_difference_in_changes_between_members_as_percent_of_their_mean_size": null}, "RPBE against rev-vdW-DF2": {"on_each_member's_sign": {"agree": 0, "disagree": 0, "too_close_to_tell": 2}, "on_each_pair's_order": {"agree": 0, "disagree": 0, "too_close_to_tell": 1}, "mean_difference": 0.0, "mean_absolute_difference_as_percent_of_the_mean_size": null, "mean_absolute_difference_in_changes_between_members_as_percent_of_their_mean_size": null}}}]}